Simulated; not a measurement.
{"series": "Clusters of 6 atoms on Ru(0001)", "what_changes": "the metal", "about": "These values are gathered from the members' own records, and the series may have further members that aren't given here. A pair of members is compared in the methods that have both. The methods disagree on it if two put it in opposite orders, each by more than any stated margin, and it's otherwise too close to tell if one is within that margin. Signs are counted likewise. A percentage is null where the mean size is within the margin. Agreement between methods doesn't show that they're right.", "quantities": [{"quantity": "heaped less flat, for the whole cluster (positive if flat is lower), in eV", "methods_and_checks": ["Slab DFT in our DFT code, on the lowest flat and heaped clusters that a search with learned potentials and DFT found. Each semilocal method relaxed those, and any hybrid's or VASP's values are single points. A positive binding is a gain. One that breaks or much stretches a bond of the slab counts as reacted, and is used only where no other was found, or where most clusters react. A cluster is heaped if an atom sits on top of others, or stands over 1.2 Å above one and clearly further from the slab, so an upright one counts. Any other is called flat, and can be tilted, puckered or even three-dimensional. Either may be a saddle. This method missed our own marks against measurements. In r²SCAN+rVV10, dimers' binding on metals had a median error of 47% (0.09 eV; always guessing the measured median gives 34%), too strong in 6 of 14, with the right sign in 10 of 11 changes over 0.1 eV. Lone atoms' binding, nearly all on metals, had a median error of 26% (0.53 eV; always guessing the measured median gives 15%), too strong in 21 of 26, with the right sign in 48 of 62 changes over 0.1 eV. Whether the flat cluster of six is the lower gave the observed wetting in 50 of 59 pairs, and wrongly said 'wets' in 9 and 'does not wet' in 0, while guessing that metals alone are wetted gets 50. No nitride, silica or passivated face was among these. The search can miss a form's lowest cluster, and the slab, its mesh or a sheet's cell can be too small. A search of twice the effort from another seed, on 25 random pairs whose surface mostly stays intact, ended over 0.1 eV lower for 8 of 129 structures and as much higher for 1 (by at most 1.2 eV, or 11% of that one's binding against free atoms). It found 6 forms that the first hadn't, and missed 3. With a denser mesh (and a metal one layer thicker) or a wider sheet, the binding per atom of 12 clusters of four against free atoms moved by at most 0.09 eV (2%). Heaped less flat moved by at most 0.11 eV (10% of its mean size), but for one case whose new search missed the lowest heap, by 2.0 eV."], "members": [{"member": "Ag", "note": "Its own record lists doubts.", "r²SCAN+rVV10": 0.69, "RPBE": 0.53, "PBEsol": 0.7}, {"member": "Au", "note": "Its own record lists doubts.", "r²SCAN+rVV10": 0.48, "RPBE": 0.37, "PBEsol": 0.49}, {"member": "Bi", "note": "Its own record lists doubts.", "r²SCAN+rVV10": 5.44, "RPBE": 4.3, "PBEsol": 5.11}, {"member": "Co", "note": "Its own record lists doubts.", "r²SCAN+rVV10": 1.06, "RPBE": 0.99}, {"member": "Cu", "note": "Its own record lists doubts.", "r²SCAN+rVV10": 1.06, "RPBE": 0.8, "PBEsol": 1.03}, {"member": "Fe", "note": "Its own record lists doubts.", "r²SCAN+rVV10": 0.81, "RPBE": 0.87}, {"member": "In", "note": "Its own record lists doubts.", "r²SCAN+rVV10": 1.38, "RPBE": 0.96, "PBEsol": 1.33}, {"member": "Ir", "note": "Its own record lists doubts.", "r²SCAN+rVV10": 1.81, "RPBE": 1.5, "PBEsol": 1.76}, {"member": "Mg", "note": "Its own record lists doubts.", "r²SCAN+rVV10": 1.16, "RPBE": 0.89, "PBEsol": 1.09}, {"member": "Mn", "note": "Its own record lists doubts.", "r²SCAN+rVV10": 1.5, "RPBE": 1.18, "PBEsol": 1.32}, {"member": "Mo", "r²SCAN+rVV10": 1.22, "RPBE": 0.95, "PBEsol": 1.19}, {"member": "Nb", "note": "Its own record lists doubts.", "r²SCAN+rVV10": 1.66, "RPBE": 1.31, "PBEsol": 1.45}, {"member": "Ni", "note": "Its own record lists doubts.", "r²SCAN+rVV10": 1.31, "RPBE": 1.2}, {"member": "Pd", "note": "Its own record lists doubts.", "r²SCAN+rVV10": 1.59, "RPBE": 1.28, "PBEsol": 1.56}, {"member": "Pt", "note": "Its own record lists doubts.", "r²SCAN+rVV10": 1.5, "RPBE": 1.32, "PBEsol": 1.5}, {"member": "Rh", "note": "Its own record lists doubts.", "r²SCAN+rVV10": 1.71, "RPBE": 1.38, "PBEsol": 1.66}, {"member": "Ru", "note": "Its own record lists doubts.", "r²SCAN+rVV10": 1.64, "RPBE": 1.33, "PBEsol": 1.58}, {"member": "Sb", "note": "Its own record lists doubts.", "r²SCAN+rVV10": 3.2, "RPBE": 2.74, "PBEsol": 2.95}, {"member": "Sn", "note": "Its own record lists doubts.", "r²SCAN+rVV10": 1.63, "RPBE": 1.27, "PBEsol": 1.54}, {"member": "Ta", "note": "Its own record lists doubts.", "r²SCAN+rVV10": 1.57, "RPBE": 1.22, "PBEsol": 1.45}, {"member": "Ti", "note": "Its own record lists doubts.", "r²SCAN+rVV10": 2.7, "RPBE": 2.5, "PBEsol": 2.8}, {"member": "W", "note": "Its own record lists doubts.", "r²SCAN+rVV10": 1.07, "RPBE": 0.83, "PBEsol": 1.08}, {"member": "Zn", "note": "Its own record lists doubts.", "r²SCAN+rVV10": 1.08, "RPBE": 0.8, "PBEsol": 1.03}], "agreement": {"margin": 0.05, "RPBE against r²SCAN+rVV10": {"on_each_member's_sign": {"agree": 23, "disagree": 0}, "on_each_pair's_order": {"agree": 219, "disagree": 5, "too_close_to_tell": 29}, "mean_difference": -0.293, "mean_absolute_difference_as_percent_of_the_mean_size": 18.4, "mean_absolute_difference_in_changes_between_members_as_percent_of_their_mean_size": 21.7}, "PBEsol against r²SCAN+rVV10": {"on_each_member's_sign": {"agree": 20, "disagree": 0}, "on_each_pair's_order": {"agree": 172, "disagree": 1, "too_close_to_tell": 17}, "mean_difference": -0.0735, "mean_absolute_difference_as_percent_of_the_mean_size": 5.1, "mean_absolute_difference_in_changes_between_members_as_percent_of_their_mean_size": 11.0}}}, {"quantity": "binding per atom, against lone adatoms, in eV", "methods_and_checks": ["Slab DFT in our DFT code, on the lowest flat and heaped clusters that a search with learned potentials and DFT found. Each semilocal method relaxed those, and any hybrid's or VASP's values are single points. A positive binding is a gain. One that breaks or much stretches a bond of the slab counts as reacted, and is used only where no other was found, or where most clusters react. A cluster is heaped if an atom sits on top of others, or stands over 1.2 Å above one and clearly further from the slab, so an upright one counts. Any other is called flat, and can be tilted, puckered or even three-dimensional. Either may be a saddle. This method missed our own marks against measurements. In r²SCAN+rVV10, dimers' binding on metals had a median error of 47% (0.09 eV; always guessing the measured median gives 34%), too strong in 6 of 14, with the right sign in 10 of 11 changes over 0.1 eV. Lone atoms' binding, nearly all on metals, had a median error of 26% (0.53 eV; always guessing the measured median gives 15%), too strong in 21 of 26, with the right sign in 48 of 62 changes over 0.1 eV. Whether the flat cluster of six is the lower gave the observed wetting in 50 of 59 pairs, and wrongly said 'wets' in 9 and 'does not wet' in 0, while guessing that metals alone are wetted gets 50. No nitride, silica or passivated face was among these. The search can miss a form's lowest cluster, and the slab, its mesh or a sheet's cell can be too small. A search of twice the effort from another seed, on 25 random pairs whose surface mostly stays intact, ended over 0.1 eV lower for 8 of 129 structures and as much higher for 1 (by at most 1.2 eV, or 11% of that one's binding against free atoms). It found 6 forms that the first hadn't, and missed 3. With a denser mesh (and a metal one layer thicker) or a wider sheet, the binding per atom of 12 clusters of four against free atoms moved by at most 0.09 eV (2%). Heaped less flat moved by at most 0.11 eV (10% of its mean size), but for one case whose new search missed the lowest heap, by 2.0 eV."], "members": [{"member": "Ag", "note": "Its own record lists doubts.", "r²SCAN+rVV10": 0.2, "RPBE": 0.05, "PBEsol": 0.19}, {"member": "Al", "note": "Its own record lists doubts.", "r²SCAN+rVV10": 0.27, "RPBE": 0.27, "PBEsol": 0.28}, {"member": "Au", "note": "Its own record lists doubts.", "r²SCAN+rVV10": 0.18, "RPBE": 0.0, "PBEsol": 0.19}, {"member": "Bi", "note": "Its own record lists doubts.", "r²SCAN+rVV10": -0.02, "RPBE": -0.06, "PBEsol": 0.0}, {"member": "Co", "note": "Its own record lists doubts.", "r²SCAN+rVV10": 0.44, "RPBE": 0.39}, {"member": "Cu", "note": "Its own record lists doubts.", "r²SCAN+rVV10": 0.33, "RPBE": 0.22, "PBEsol": 0.32}, {"member": "Fe", "note": "Its own record lists doubts.", "r²SCAN+rVV10": 0.19, "RPBE": 0.2}, {"member": "In", "note": "Its own record lists doubts.", "r²SCAN+rVV10": 0.17, "RPBE": 0.07, "PBEsol": 0.17}, {"member": "Ir", "note": "Its own record lists doubts.", "r²SCAN+rVV10": 0.7, "RPBE": 0.54, "PBEsol": 0.76}, {"member": "Mg", "note": "Its own record lists doubts.", "r²SCAN+rVV10": -0.12, "RPBE": -0.06, "PBEsol": -0.13}, {"member": "Mn", "note": "Its own record lists doubts.", "r²SCAN+rVV10": 0.12, "RPBE": 0.17, "PBEsol": 0.24}, {"member": "Mo", "r²SCAN+rVV10": 0.09, "RPBE": 0.09, "PBEsol": 0.17}, {"member": "Nb", "note": "Its own record lists doubts.", "r²SCAN+rVV10": -0.2, "RPBE": -0.17, "PBEsol": -0.14}, {"member": "Ni", "note": "Its own record lists doubts.", "r²SCAN+rVV10": 0.43, "RPBE": 0.33}, {"member": "Pd", "note": "Its own record lists doubts.", "r²SCAN+rVV10": 0.36, "RPBE": 0.22, "PBEsol": 0.39}, {"member": "Pt", "note": "Its own record lists doubts.", "r²SCAN+rVV10": 0.45, "RPBE": 0.28, "PBEsol": 0.5}, {"member": "Rh", "note": "Its own record lists doubts.", "r²SCAN+rVV10": 0.51, "RPBE": 0.39, "PBEsol": 0.56}, {"member": "Ru", "note": "Its own record lists doubts.", "r²SCAN+rVV10": 0.58, "RPBE": 0.48, "PBEsol": 0.65}, {"member": "Sb", "note": "Its own record lists doubts.", "r²SCAN+rVV10": -0.04, "RPBE": -0.06, "PBEsol": 0.0}, {"member": "Sn", "note": "Its own record lists doubts.", "r²SCAN+rVV10": 0.17, "RPBE": 0.11, "PBEsol": 0.2}, {"member": "Ta", "note": "Its own record lists doubts.", "r²SCAN+rVV10": -0.12, "RPBE": -0.13, "PBEsol": -0.09}, {"member": "Ti", "note": "Its own record lists doubts.", "r²SCAN+rVV10": -0.21, "RPBE": -0.17, "PBEsol": -0.2}, {"member": "W", "note": "Its own record lists doubts.", "r²SCAN+rVV10": 0.19, "RPBE": 0.16, "PBEsol": 0.24}, {"member": "Zn", "note": "Its own record lists doubts.", "r²SCAN+rVV10": 0.16, "RPBE": 0.06, "PBEsol": 0.15}], "agreement": {"margin": 0.04, "RPBE against r²SCAN+rVV10": {"on_each_member's_sign": {"agree": 21, "disagree": 0, "too_close_to_tell": 3}, "on_each_pair's_order": {"agree": 225, "disagree": 7, "too_close_to_tell": 44}, "mean_difference": -0.0604, "mean_absolute_difference_as_percent_of_the_mean_size": 29.3, "mean_absolute_difference_in_changes_between_members_as_percent_of_their_mean_size": 30.7}, "PBEsol against r²SCAN+rVV10": {"on_each_member's_sign": {"agree": 19, "disagree": 0, "too_close_to_tell": 2}, "on_each_pair's_order": {"agree": 175, "disagree": 3, "too_close_to_tell": 32}, "mean_difference": 0.0324, "mean_absolute_difference_as_percent_of_the_mean_size": 14.6, "mean_absolute_difference_in_changes_between_members_as_percent_of_their_mean_size": 13.6}}}, {"quantity": "energy per atom over the bulk metal, in eV", "methods_and_checks": ["Slab DFT in our DFT code, on the lowest flat and heaped clusters that a search with learned potentials and DFT found. Each semilocal method relaxed those, and any hybrid's or VASP's values are single points. A positive binding is a gain. One that breaks or much stretches a bond of the slab counts as reacted, and is used only where no other was found, or where most clusters react. A cluster is heaped if an atom sits on top of others, or stands over 1.2 Å above one and clearly further from the slab, so an upright one counts. Any other is called flat, and can be tilted, puckered or even three-dimensional. Either may be a saddle. This method missed our own marks against measurements. In r²SCAN+rVV10, dimers' binding on metals had a median error of 47% (0.09 eV; always guessing the measured median gives 34%), too strong in 6 of 14, with the right sign in 10 of 11 changes over 0.1 eV. Lone atoms' binding, nearly all on metals, had a median error of 26% (0.53 eV; always guessing the measured median gives 15%), too strong in 21 of 26, with the right sign in 48 of 62 changes over 0.1 eV. Whether the flat cluster of six is the lower gave the observed wetting in 50 of 59 pairs, and wrongly said 'wets' in 9 and 'does not wet' in 0, while guessing that metals alone are wetted gets 50. No nitride, silica or passivated face was among these. The search can miss a form's lowest cluster, and the slab, its mesh or a sheet's cell can be too small. A search of twice the effort from another seed, on 25 random pairs whose surface mostly stays intact, ended over 0.1 eV lower for 8 of 129 structures and as much higher for 1 (by at most 1.2 eV, or 11% of that one's binding against free atoms). It found 6 forms that the first hadn't, and missed 3. With a denser mesh (and a metal one layer thicker) or a wider sheet, the binding per atom of 12 clusters of four against free atoms moved by at most 0.09 eV (2%). Heaped less flat moved by at most 0.11 eV (10% of its mean size), but for one case whose new search missed the lowest heap, by 2.0 eV."], "members": [{"member": "Ag", "note": "Its own record lists doubts.", "r²SCAN+rVV10": -0.04, "RPBE": -0.18, "PBEsol": -0.06}, {"member": "Al", "note": "Its own record lists doubts.", "r²SCAN+rVV10": -1.03, "RPBE": -0.85, "PBEsol": -0.97}, {"member": "Au", "note": "Its own record lists doubts.", "r²SCAN+rVV10": -0.11, "RPBE": -0.3, "PBEsol": -0.14}, {"member": "Co", "note": "Its own record lists doubts.", "r²SCAN+rVV10": 0.43, "RPBE": 0.42}, {"member": "Cu", "note": "Its own record lists doubts.", "r²SCAN+rVV10": 0.16, "RPBE": 0.03, "PBEsol": 0.13}, {"member": "Fe", "note": "Its own record lists doubts.", "r²SCAN+rVV10": 0.33, "RPBE": 0.33}, {"member": "Ir", "note": "Its own record lists doubts.", "r²SCAN+rVV10": 0.74, "RPBE": 0.56, "PBEsol": 0.75}, {"member": "Mg", "note": "Its own record lists doubts.", "r²SCAN+rVV10": -0.76, "RPBE": -0.58, "PBEsol": -0.75}, {"member": "Mo", "r²SCAN+rVV10": 0.85, "RPBE": 0.77, "PBEsol": 0.84}, {"member": "Nb", "note": "Its own record lists doubts.", "r²SCAN+rVV10": 0.09, "RPBE": 0.17, "PBEsol": 0.19}, {"member": "Ni", "note": "Its own record lists doubts.", "r²SCAN+rVV10": 0.37, "RPBE": 0.2}, {"member": "Pd", "note": "Its own record lists doubts.", "r²SCAN+rVV10": -0.03, "RPBE": -0.2, "PBEsol": -0.05}, {"member": "Pt", "note": "Its own record lists doubts.", "r²SCAN+rVV10": 0.08, "RPBE": -0.09, "PBEsol": 0.08}, {"member": "Rh", "note": "Its own record lists doubts.", "r²SCAN+rVV10": 0.37, "RPBE": 0.22, "PBEsol": 0.4}, {"member": "Ru", "note": "Its own record lists doubts.", "r²SCAN+rVV10": 0.83, "RPBE": 0.71, "PBEsol": 0.87}, {"member": "Ta", "note": "Its own record lists doubts.", "r²SCAN+rVV10": 0.37, "RPBE": 0.39, "PBEsol": 0.4}, {"member": "Ti", "note": "Its own record lists doubts.", "r²SCAN+rVV10": -0.8, "RPBE": -0.63, "PBEsol": -0.72}, {"member": "W", "note": "Its own record lists doubts.", "r²SCAN+rVV10": 1.33, "RPBE": 1.19, "PBEsol": 1.25}, {"member": "Zn", "note": "Its own record lists doubts.", "r²SCAN+rVV10": -0.54, "RPBE": -0.55, "PBEsol": -0.54}], "agreement": {"margin": 0.04, "RPBE against r²SCAN+rVV10": {"on_each_member's_sign": {"agree": 15, "disagree": 1, "too_close_to_tell": 3}, "on_each_pair's_order": {"agree": 157, "disagree": 1, "too_close_to_tell": 13}, "mean_difference": -0.0542, "mean_absolute_difference_as_percent_of_the_mean_size": 24.7, "mean_absolute_difference_in_changes_between_members_as_percent_of_their_mean_size": 20.7}, "PBEsol against r²SCAN+rVV10": {"on_each_member's_sign": {"agree": 14, "disagree": 0, "too_close_to_tell": 2}, "on_each_pair's_order": {"agree": 114, "disagree": 1, "too_close_to_tell": 5}, "mean_difference": 0.0106, "mean_absolute_difference_as_percent_of_the_mean_size": 6.8, "mean_absolute_difference_in_changes_between_members_as_percent_of_their_mean_size": 6.8}}}]}